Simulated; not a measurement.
{"series": "The wires of AuAl2 (fluorite) along [110]", "what_changes": "the diameter, and with it the cross-section's shape and any surplus element", "about": "These values are gathered from the members' own records, and the series may have further members that aren't given here. A pair of members is compared in the methods that have both. The methods disagree on it if two put it in opposite orders, each by more than any stated margin, and it's otherwise too close to tell if one is within that margin. Signs are counted likewise. A percentage is null where the mean size is within the margin. Agreement between methods doesn't show that they're right.", "quantities": [{"quantity": "the ballistic conductance per area along [110], in 1/(fΩ m²)", "methods_and_checks": ["Plane-wave DFT in VASP, for perfect, free-standing cuts through the crystal, relaxed in r²SCAN in their shortest repeat, and scaled to each other method's lattice. PBEsol+SOC has spin–orbit coupling. Sizes are nominal. The ballistic conductance counts the open channels at 300 K, and isn't a resistivity. It hasn't been checked against measurements."], "members": [{"member": "0.47 nm, of Al3Au", "note": "An atom moved by 0.9 Å from the ideal cut, so this has partly rebuilt itself, and may no longer have the named faces or the crystal's packing.", "r²SCAN": 1.36, "PBEsol": 1.37, "RPBE": 1.31, "PBEsol+SOC": 1.35}, {"member": "0.57 nm, of Al4Au2", "note": "An atom moved by 1.5 Å from the ideal cut, so this has partly rebuilt itself, and may no longer have the named faces or the crystal's packing. It has moments in r²SCAN, unlike the bulk in these runs. r²SCAN tends to overestimate a metal's moments, so they may be too large or spurious. Only r²SCAN's values are of a state with spin, as the other methods' final runs have none, which is part of their spread. In r²SCAN two starts ended in different states of the spins, and this is the lowest that we found. In r²SCAN and RPBE it has a gap, so only thermal carriers conduct, and their number is very unsure, as these functionals usually underestimate gaps. The work function is then counted from within that gap. In PBEsol the conductance changes by over half within 0.1 eV of the chemical potential, so a small error in the levels would move it much.", "r²SCAN": 0.0473, "PBEsol": 0.37, "RPBE": 0.196, "PBEsol+SOC": 0.561}, {"member": "0.77 nm, of Al7Au4", "r²SCAN": 0.754, "PBEsol": 0.769, "RPBE": 0.758, "PBEsol+SOC": 0.745}, {"member": "1.07 nm, of Al14Au7", "note": "An atom moved by 0.6 Å from the ideal cut, so this has partly rebuilt itself, and may no longer have the named faces or the crystal's packing.", "r²SCAN": 0.559, "PBEsol": 0.575, "RPBE": 0.557, "PBEsol+SOC": 0.552}, {"member": "1.16 nm, of Al16Au9", "r²SCAN": 0.66, "PBEsol": 0.653, "RPBE": 0.616, "PBEsol+SOC": 0.397}, {"member": "1.49 nm, of Al27Au14", "note": "An atom moved by 0.6 Å from the ideal cut, so this has partly rebuilt itself, and may no longer have the named faces or the crystal's packing.", "r²SCAN": 0.47, "PBEsol": 0.491, "RPBE": 0.493, "PBEsol+SOC": 0.472}], "agreement": {"margin": 0.02, "all methods": {"on_each_member's_sign": {"agree": 6, "disagree": 0}, "on_each_pair's_order": {"agree": 10, "disagree": 4, "too_close_to_tell": 1}}, "PBEsol against r²SCAN": {"on_each_member's_sign": {"agree": 6, "disagree": 0}, "on_each_pair's_order": {"agree": 15, "disagree": 0}, "mean_difference": 0.0629, "mean_absolute_difference_as_percent_of_the_mean_size": 10.2, "mean_absolute_difference_in_changes_between_members_as_percent_of_their_mean_size": 22.4}, "RPBE against r²SCAN": {"on_each_member's_sign": {"agree": 6, "disagree": 0}, "on_each_pair's_order": {"agree": 15, "disagree": 0}, "mean_difference": 0.0133, "mean_absolute_difference_as_percent_of_the_mean_size": 7.1, "mean_absolute_difference_in_changes_between_members_as_percent_of_their_mean_size": 16.0}, "PBEsol+SOC against r²SCAN": {"on_each_member's_sign": {"agree": 6, "disagree": 0}, "on_each_pair's_order": {"agree": 10, "disagree": 4, "too_close_to_tell": 1}, "mean_difference": 0.0378, "mean_absolute_difference_as_percent_of_the_mean_size": 20.9, "mean_absolute_difference_in_changes_between_members_as_percent_of_their_mean_size": 52.2}}}, {"quantity": "the excess energy over the bulk and any surplus element, for the nominal surface, in J/m²", "methods_and_checks": ["Plane-wave DFT in VASP, for perfect, free-standing cuts through the crystal, relaxed in r²SCAN in their shortest repeat, and scaled to each other method's lattice. PBEsol+SOC has spin–orbit coupling. Sizes are nominal. The ballistic conductance counts the open channels at 300 K, and isn't a resistivity. It hasn't been checked against measurements."], "members": [{"member": "0.47 nm, of Al3Au", "note": "An atom moved by 0.9 Å from the ideal cut, so this has partly rebuilt itself, and may no longer have the named faces or the crystal's packing.", "r²SCAN": 1.34, "PBEsol": 1.37, "RPBE": 1.03}, {"member": "0.57 nm, of Al4Au2", "note": "An atom moved by 1.5 Å from the ideal cut, so this has partly rebuilt itself, and may no longer have the named faces or the crystal's packing. It has moments in r²SCAN, unlike the bulk in these runs. r²SCAN tends to overestimate a metal's moments, so they may be too large or spurious. Only r²SCAN's values are of a state with spin, as the other methods' final runs have none, which is part of their spread. In r²SCAN two starts ended in different states of the spins, and this is the lowest that we found. In r²SCAN and RPBE it has a gap, so only thermal carriers conduct, and their number is very unsure, as these functionals usually underestimate gaps. The work function is then counted from within that gap. In PBEsol the conductance changes by over half within 0.1 eV of the chemical potential, so a small error in the levels would move it much.", "r²SCAN": 1.46, "PBEsol": 1.47, "RPBE": 1.08}, {"member": "0.77 nm, of Al7Au4", "r²SCAN": 1.28, "PBEsol": 1.29, "RPBE": 0.94}, {"member": "1.07 nm, of Al14Au7", "note": "An atom moved by 0.6 Å from the ideal cut, so this has partly rebuilt itself, and may no longer have the named faces or the crystal's packing.", "r²SCAN": 1.46, "PBEsol": 1.46, "RPBE": 1.11}, {"member": "1.16 nm, of Al16Au9", "r²SCAN": 1.25, "PBEsol": 1.27, "RPBE": 0.92}, {"member": "1.49 nm, of Al27Au14", "note": "An atom moved by 0.6 Å from the ideal cut, so this has partly rebuilt itself, and may no longer have the named faces or the crystal's packing.", "r²SCAN": 1.32, "PBEsol": 1.33, "RPBE": 0.99}], "agreement": {"margin": 0.03, "all methods": {"on_each_member's_sign": {"agree": 6, "disagree": 0}, "on_each_pair's_order": {"agree": 12, "disagree": 0, "too_close_to_tell": 3}}, "PBEsol against r²SCAN": {"on_each_member's_sign": {"agree": 6, "disagree": 0}, "on_each_pair's_order": {"agree": 12, "disagree": 0, "too_close_to_tell": 3}, "mean_difference": 0.0133, "mean_absolute_difference_as_percent_of_the_mean_size": 1.0, "mean_absolute_difference_in_changes_between_members_as_percent_of_their_mean_size": 11.2}, "RPBE against r²SCAN": {"on_each_member's_sign": {"agree": 6, "disagree": 0}, "on_each_pair's_order": {"agree": 12, "disagree": 0, "too_close_to_tell": 3}, "mean_difference": -0.34, "mean_absolute_difference_as_percent_of_the_mean_size": 25.2, "mean_absolute_difference_in_changes_between_members_as_percent_of_their_mean_size": 26.1}}}]}